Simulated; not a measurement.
{"property": "how strain changes a point defect's energies", "host": "polar Hf0.5Zr0.5O2 with its cations ordered", "formula": "HfZrO4", "defect": "F on a site of O paired with La on a site of Zr", "symbol": "F_O–La_Zr", "method": "Plane-wave PAW DFT, in a supercell of 144 sites with one k-point away from Γ, Gaussian smearing of 0.01 eV and no symmetry, at 0 K and without vibrations, dispersion or spin–orbit coupling. Each charge starts from its own lowest site, structure and spin, which a search of many sites, rebonded shapes and random moves had found in r²SCAN and HSE06, without strain and with an older build. HSE06 relaxed the atoms to 0.005 eV/Å without strain, and to 0.01 at each strain of the series. DD-r²SCAN and r²SCAN each moved the atoms again, without strain. Each method has its own lattice and elastic constants, and its cutoff's middle is 510 eV in HSE06, 570 eV in DD-r²SCAN and 570 eV in r²SCAN. DD-r²SCAN is a dielectric-dependent global hybrid on r²SCAN, whose 20.5% of exact exchange is the inverse of r²SCAN's optical permittivity. Each relaxed cell was searched for lower electronic states. A strained one starts from the unstrained structure and magnetic order, so another form may come lower under strain. Dipoles come from the stress less the perfect supercell's, averaged over the defect's own symmetry.", "known_error": "Against measurements, and as a share of their mean size, HSE06 missed the volumes of 12 dopants in Si, Ge, GaAs and diamond by 20% on average, the pressure shifts of 16 levels in Si, Ge, GaAs and InP by 19%, and the traceless dipoles of 6 defects in Si and diamond by 26%, with every clear sign right. Most of those levels' shifts are largely the band's own. No other host was checked, and so no oxide or nitride.", "definitions": "Strain and stress are positive in tension. The conventional cell's a lies along x and its b in the plane of x and y, and tensors are listed as xx, yy, zz, yz, xz and xy. The elastic dipole is minus the formation energy's slope in the strain, with the atoms' chemical potentials fixed. The relaxation volume is that energy's slope in the pressure, where 1 Å³ is 6.24 meV/GPa. It's the crystal's change of volume at a fixed number of sites. An atom's listed neighbours are only its nearest, and may leave out bonds that are over about a tenth longer. Under biaxial strain the crystal is a film on the named plane with a free face, and under uniaxial stress a bar along the named direction with free sides, both by linear elasticity. The values hold only for the printed form and its copies under the host's symmetry. Any form on an unlike site or along an unlike bond wasn't strained, though it can lie close in energy and have slopes of the other sign.", "notes": ["By the search it can also take the charge -2 and +1, at which it wasn't strained."], "host_crystal": {"space_group": "Pc", "a_b_c_Å": {"HSE06": [5.256, 5.046, 5.072], "DD-r²SCAN": [5.242, 5.034, 5.059], "r²SCAN": [5.265, 5.051, 5.078]}, "β_in_HSE06_degrees": 90.2, "volume_per_atom_Å3": {"HSE06": 11.21, "DD-r²SCAN": 11.13, "r²SCAN": 11.25}, "bulk_modulus_GPa": {"HSE06": 215, "DD-r²SCAN": 227, "r²SCAN": 214}, "elastic_constants_in_HSE06_GPa": {"C11": 370, "C12": 141, "C13": 105, "C22": 415, "C23": 132, "C25": 3, "C33": 406, "C35": 3, "C44": 95, "C46": -2, "C55": 88, "C66": 130}, "band_gap_eV": {"HSE06": 5.63, "DD-r²SCAN": 6.36, "r²SCAN": 4.47}, "gap_under_pressure_meV_per_GPa": {"HSE06": 10.9, "DD-r²SCAN": 13.5, "r²SCAN": 13.0}}, "states": [{"charge": 0, "net_spin_μB": 0, "structure_in_HSE06": {"point_group_within_0.1_Å": "1", "in_words": "One La has 6 O at 2.27 to 2.43 Å, 1 F at 2.27 Å and 1 O at 2.96 Å, and lies on a site of Zr, which in the perfect crystal has 7 neighbours at a mean 2.16 Å. One F has 1 Hf at 2.12 Å, 1 Zr at 2.21 Å, 1 La at 2.27 Å and 1 O at 2.33 Å, and lies 0.26 Å from a site of O, which in the perfect crystal has 3 neighbours at a mean 2.10 Å.", "nearest_atoms_Å": ["F 0.40 -0.97 -0.44", "La -0.41 0.95 0.46", "Hf -0.17 -1.84 -2.29", "Zr 2.25 -1.82 0.40", "O 1.02 2.10 1.78", "O 1.14 -3.12 -0.91", "O -2.34 -0.12 -0.43", "O -1.79 2.40 1.76", "O -1.12 -0.08 2.47", "O -1.64 2.44 -0.95", "O 1.22 2.08 -0.94", "O 1.49 -0.64 2.07"]}, "Bader_charges_and_volumes_in_HSE06": "La +2.21 e and 15.9 Å³; F -0.82 e and 10.5 Å³; the perfect host's Hf +2.78 e and 9.7 Å³; the perfect host's O -1.38 e and 11.9 Å³; the perfect host's Zr +2.74 e and 9.8 Å³", "elastic_dipole_eV": {"HSE06": [16.2, 19.5, 19.0, 4.0, -0.8, -1.7], "DD-r²SCAN": [16.6, 20.0, 19.0, 4.0, -0.9, -1.7], "r²SCAN": [15.7, 19.1, 18.3, 3.9, -0.8, -1.7]}, "relaxation_volume_Å3": {"HSE06": 13.5, "DD-r²SCAN": 13.1, "r²SCAN": 13.2}, "slopes_of_the_formation_energy": {"meV_per_%_of_biaxial_strain": {"(0 0 1)": {"HSE06": -246, "DD-r²SCAN": -252, "r²SCAN": -238}}, "meV_per_%_of_strain_under_uniaxial_stress": {"[1 0 0]": {"HSE06": -74, "DD-r²SCAN": -73, "r²SCAN": -68}}}}], "agreement_of_the_methods": "Each of the defect's volumes and slopes has 3 methods. Of the 3 that aren't close to zero, they agree on every sign, and their range is a median 6% of the largest size.", "series_in_HSE06": {"hydrostatic_pressure": {"volume_change_%": [-1.5, 0.0, 1.5], "pressure_GPa": [3.38, 0.0, -3.06], "band_gap_eV": [5.668, 5.627, 5.598], "charge_0": {"change_in_formation_energy_meV": [273, 0, -266], "mean_distance_from_La_to_its_6_nearest_O_Å": [2.356, 2.367, 2.379], "mean_distance_from_F_to_its_1_nearest_Hf_Å": [2.117, 2.117, 2.12]}}, "biaxial_strain_on_(0 0 1)": {"strain_%": [-2.0, -1.0, 0.0, 1.0, 2.0], "stress_GPa": [-10.21, -4.89, 0.0, 4.36, 8.01], "volume_change_per_unit_strain": 1.42, "band_gap_eV": [5.648, 5.638, 5.627, 5.625, 5.643], "charge_0": {"change_in_formation_energy_meV": [493, 246, 0, -240, -465], "mean_distance_from_La_to_its_6_nearest_O_Å": [2.348, 2.357, 2.367, 2.378, 2.389], "mean_distance_from_F_to_its_1_nearest_Hf_Å": [2.112, 2.116, 2.117, 2.118, 2.116]}}, "uniaxial_stress_along_[1 0 0]": {"strain_%": [-1.0, 0.0, 1.0], "stress_GPa": [-3.24, 0.0, 2.98], "volume_change_per_unit_strain": 0.55, "band_gap_eV": [5.607, 5.627, 5.648], "charge_0": {"change_in_formation_energy_meV": [74, 0, -72], "mean_distance_from_La_to_its_6_nearest_O_Å": [2.363, 2.367, 2.371], "mean_distance_from_F_to_its_1_nearest_Hf_Å": [2.116, 2.117, 2.119]}}}, "run_times": ["HSE06 relaxation and search for lower states of the perfect supercell, in the DFT code (144 atoms): 38 s on one H100.", "HSE06 relaxation and search for lower states, in the DFT code (144 atoms): 45 s on one H100.", "HSE06 relaxations and searches for lower states under strain of the perfect supercell, in the DFT code, 2 runs (144 atoms): 71 to 140 s each on one H200.", "HSE06 relaxations and searches for lower states under strain of the perfect supercell, in the DFT code (144 atoms): 72 s on one H100.", "HSE06 relaxations and searches for lower states under strain, in the DFT code (144 atoms): 292 s on one H100.", "DD-r²SCAN relaxation and search for lower states of the perfect supercell, in the DFT code (144 atoms): 51 s on one H100.", "DD-r²SCAN relaxation and search for lower states, in the DFT code (144 atoms): 51 s on one H100.", "r²SCAN relaxation and search for lower states of the perfect supercell, in the DFT code (144 atoms): 185 s on 8 vCPUs (AMD EPYC).", "r²SCAN relaxation and search for lower states, in the DFT code (144 atoms): 274 s on 8 vCPUs (AMD EPYC 9755)."]}